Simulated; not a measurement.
{"formula": "Nb8N", "space_group": "P4_2/mnm", "property": "orbital make-up of the electronic states", "method": {"name": "r²SCAN, with Löwdin's projections of the states", "program": "our DFT code", "known_error": "In our tests on 61 crystals, our DFT code and VASP agreed within 0.05 eV on a centre and 1 point on a share nine times in ten, but another choice of orbitals often changes a share by 10 to 60% of itself, and typically moves a centre by 0.1 eV, or by 0.3 for an early metal's d and 0.7 for a metal's p."}, "notes": ["Our DFT code projects the states on free atoms' orbitals, made orthogonal by Löwdin's method, and our own script averages over energy, so counts and shares are approximate.", "A shell's centre is the mean energy of the middle 80% of its filled states, over all its element's atoms, and its marks are the means around their 10% and 90% points. Its count includes its share of the bonds, so a formally empty shell has one too.", "What a shell has below the lowest energy that is counted, as in the 2s bands of N, O and F, is left out, so its count can be short.", "Energies are from the Fermi level, and states are counted down to −12 eV. A shell may have gaps between its marks, so its centre is a mean and needn't be a level. Weight in a distant band can pull a mark far out, and the centre too.", "Densities of states are of both spins, and are converged to about 5%, except beside narrow peaks and in dips. Those at the Fermi level are averaged over about 0.1 eV, so beside a steep edge they take in its tail.", "The rest of the states lies in shells that aren't named, such as most elements' outer s, or in no orbital, as between the atoms. Most metals' empty p shells aren't projected on, so their neighbours' counts and shares take in part of that weight."], "values": {"filled_shells": {"Nb 4d": {"electrons_per_atom": 4.1, "centre_eV": -1.72, "lower_mark_eV": -3.9, "upper_mark_eV": -0.4}, "N 2p": {"electrons_per_atom": 4.0, "centre_eV": -5.69, "lower_mark_eV": -6.4, "upper_mark_eV": -3.0}}, "states_at_the_fermi_level_per_eV_per_atom": 0.82, "mean_states_per_eV_per_atom_in_ranges_from_the_fermi_level": {"−1.5 to 0 eV": 1.3, "−0.3 to 0 eV": 1.02, "0 to 0.3 eV": 0.64, "0 to 1.5 eV": 0.56}, "shares_at_the_fermi_level_percent": {"Nb 4d": 87, "N 2p": 1, "the rest": 12}, "states_at_the_fermi_level_per_eV_per_atom_of_its_element": {"Nb 4d": 0.8, "N 2p": 0.065}}, "structure": {"cell": {"a": 9.598, "c": 3.267}, "sites": [["Nb", "4f", 0.154, 0.154, 0], ["Nb", "4f", 0.3887, 0.3887, 0], ["Nb", "8i", 0.1164, 0.6262, 0], ["N", "2a", 0, 0, 0]], "relaxed_in": "r²SCAN", "starting_structure": "a guess, made by putting other elements into another crystal's structure, and relaxing or resizing it with learned potentials"}, "ground_state": {"method": "r²SCAN", "program": "our DFT code", "energy_above_hull_meV_per_atom": 26, "magnetic_order": "none"}, "notes_on_the_results": {"notes": ["Within 1.5 eV of the Fermi level the density of states, per eV and atom and averaged over about 0.1 eV, is highest (1.55) at −1.30 eV. It stays above half of that from −2.08 to +0.03 eV, which reaches beyond those 1.5 eV. Within 1.5 eV of the Fermi level it is lowest (0.44) at +0.55 eV."]}, "run_times": {"this_property": ["Our DFT code, r²SCAN single point with density of states (18 atoms, 176 k-points, 980-point k-mesh for the density of states): 37 s on 16 vCPUs (AMD EPYC)."]}}